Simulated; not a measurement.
{"formula": "Sc2PTe", "space_group": "P6_3/mmc", "property": "plasma frequency and Fermi velocity", "method": {"name": "r²SCAN", "program": "The DFT code and BoltzTraP2 26.3.1", "known_error": "In our tests on 28 metals, its plasma frequencies missed the measured ones by 13% in the median and were mostly too high, most of all in the magnets Fe and FeSn, at 1.7 and 2.6 times the measured."}, "notes": ["BoltzTraP2 interpolated the bands from 244 irreducible k-points. The sums over the Fermi surface are at 300 K, without spin–orbit coupling. The plasma frequency is Drude's, unscreened. All electrons are taken to have one mean free path λ, which isn't calculated. Correlations that make electrons heavier are left out."], "caution": "The crystal's structure or ground state is in some doubt; see the notes after the results.", "structure": {"cell": {"a": 3.899, "c": 13.25}, "sites": [["Sc", "4f", "1/3", "2/3", 0.6039], ["P", "2a", 0, 0, 0], ["Te", "2c", "1/3", "2/3", 0.25]], "relaxed_in": "r²SCAN", "starting_structure": "a guess, made by putting other elements into another crystal's structure, and relaxing or resizing it with learned potentials"}, "values": {"plasma_frequency_eV": 3.33, "rms_fermi_velocity_1e5_m_per_s": 4.3, "resistivity_times_mean_free_path_1e-16_ohm_m2": 19.5, "lowest_plasma_frequency_eV": 0.91, "highest_plasma_frequency_eV": 4.03, "resistivity_times_mean_free_path_along_best_axis_1e-16_ohm_m2": 13.4, "resistivity_times_mean_free_path_along_worst_axis_1e-16_ohm_m2": 218}, "ground_state": {"method": "r²SCAN", "program": "dft", "energy_above_hull_meV_per_atom": 0, "magnetic_order": "none"}, "notes_on_the_results": {"notes": ["The plasma frequency is 4.03 eV in the ab plane and 0.91 along c, with a root mean square of 3.33. On their own k-mesh, these sums have 0.50 states per eV and atom at the Fermi level.", "The resistivity times λ is 13.4 × 10⁻¹⁶ Ω m² in the ab plane and 218 along c, with a harmonic mean of 19.5.", "The remaining notes are on the crystal's structure and ground state.", "Learned potentials relaxed some other structures of this formula and put them higher, and DFT didn't calculate them, so one may still be lower."]}, "run_times": {"this_property": ["r²SCAN single point with band energies, 2 runs (8 atoms, 300 k-points): 12 s (bands at 57 k-points) and 15 s (bands at 99 k-points) on 4 vCPUs (AMD EPYC).", "r²SCAN single point with band energies, 3 runs (8 atoms, 300 k-points): from 7 s (bands at 244 k-points) to 9 s (bands at 320 k-points) on 16 vCPUs (AMD EPYC), summing to 24 s.", "BoltzTraP2, band interpolation and Boltzmann transport, 3 runs (8 atoms, 3 bands): from 3 s (57 irreducible k-points) to 4 s (244 irreducible k-points) on 4 vCPUs (AMD EPYC), summing to 10 s.", "Together these used 8.9 vCPU-minutes."]}}